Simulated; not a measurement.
{"formula": "K4OsO4", "space_group": "I4/m", "property": "Bader charges", "method": {"name": "r²SCAN, with Bader's analysis of the density", "program": "our DFT code", "known_error": "In our tests on over 100 crystals, our DFT code's and VASP's mean charges of an element differed by 0.01 e in the median, and by about 0.3 e at most, in perchlorates, where our DFT code's match a calculation with all the electrons."}, "notes": ["A Bader charge is not an oxidation state: in a salt it's usually smaller, and in an alloy it also counts how the atoms share the space.", "Our own script averages the atoms' charges, and gives any maximum of the density on a bond between two like atoms of a non-metal or metalloid to those atoms.", "The values leave out spin–orbit coupling.", "The remaining notes are on the crystal's structure and ground state.", "With spin–orbit coupling a gap in r²SCAN is usually too narrow, so it needn't be nearer the real one than the gap without.", "The magnetic orders were compared without spin–orbit coupling, which is strong on Os, and can change which is lowest.", "r²SCAN can choose the wrong magnetic order, or give one to a crystal that really has none."], "caution": "The crystal's structure or ground state is in some doubt; see the notes after the results.", "values": {"mean_charges_e": {"K": 0.82, "Os": 1.51, "O": -1.2}, "mean_basin_volumes_Å3": {"K": 19.3, "Os": 21.7, "O": 16.0}}, "structure": {"cell": {"a": 7.76, "c": 5.413}, "sites": [["K", "8h", 0.2062, 0.4105, 0], ["Os", "2a", 0, 0, 0], ["O", "8h", 0.0745, 0.767, 0]], "relaxed_in": "r²SCAN", "starting_structure": "a guess, made by putting other elements into another crystal's structure, and relaxing or resizing it with learned potentials"}, "ground_state": {"method": "r²SCAN", "program": "our DFT code", "energy_above_hull_meV_per_atom": 0, "magnetic_order": "antiferromagnetic"}, "notes_on_the_results": {"notes": ["The remaining notes are on the crystal's structure and ground state.", "Without a U, the gap in r²SCAN of a compound with moments on an open d shell can be several times too narrow."]}, "run_times": {"this_property": ["Our DFT code, r²SCAN single point with Bader charges (18 atoms, 128 k-points, spin-polarised): 72 s on 16 vCPUs (Intel Xeon)."]}}